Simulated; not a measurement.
{"formula": "HfPN3", "space_group": "C2/c", "property": "band gap", "method": {"name": "HSE06, without phonons or spin–orbit coupling, but for the values that name the coupling", "program": "dft", "known_error": "In our tests on 150 semiconductors to which it gave 1 to 4 eV, HSE06 missed the measured gap by 0.3 eV on average, and was up to about 1 eV too narrow in ionic ones."}, "notes": ["HSE06's band edges were sought on its k-mesh, at points where the ground state's bands lie at or near their edges, and where its own levels pointed to a narrower gap. So a place that symmetry doesn't fix is usually taken from those bands, and is only rough.", "The change that spin–orbit coupling makes to the gap is from HSE06 made self-consistent with it.", "Coordinates of k are in the reciprocal axes of the conventional cell."], "caution": "The crystal's structure or ground state is in some doubt; see the notes after the results.", "structure": {"cell": {"a": 9.774, "b": 8.764, "c": 5.234, "beta": 105.22}, "sites": [["Hf", "4e", 0, 0.1021, 0.25], ["Hf", "4e", 0, 0.6748, 0.25], ["P", "8f", 0.2095, 0.4068, 0.2553], ["N", "8f", 0.1202, 0.1048, 0.6546], ["N", "8f", 0.1282, 0.2561, 0.1327], ["N", "8f", 0.1428, 0.4677, 0.5044]], "relaxed_in": "r²SCAN", "starting_structure": "a guess, made by putting other elements into another crystal's structure, and relaxing or resizing it with learned potentials"}, "values": {"band_gap_eV": 3.54, "gap_type": "indirect", "valence_top_at": "zone-boundary point k = (1, 0, 0)", "conduction_bottom_at": "near k = (0.16, 0, −0.41)", "least_direct_gap_eV": 4.04, "least_direct_gap_at": "near k = (0.11, 0, −0.42)", "band_gap_with_spin_orbit_eV": 3.55, "least_direct_gap_with_spin_orbit_eV": 4.03}, "ground_state": {"method": "r²SCAN", "program": "dft", "energy_above_hull_meV_per_atom": 0, "band_gap_eV": 2.74, "band_gap_with_spin_orbit_eV": 2.74, "magnetic_order": "none"}, "notes_on_the_results": {"notes": ["The remaining notes are on the crystal's structure and ground state.", "Started from a learned potential's guess instead, DFT relaxes the crystal into another form, with space group C2/c and 11.52 Å³ per atom, which is 8 meV per atom lower, and which the energy above the hull doesn't count."]}, "run_times": {"this_property": ["HSE06 single point with band energies, 2 runs (20 atoms): 21 s (18 k-points, bands at 3 k-points) and 49 s (54 k-points, bands at 7 k-points) on 16 vCPUs (AMD EPYC).", "HSE06+SOC single point with band energies (20 atoms, 18 k-points, bands at 3 k-points): 3.1 min on 16 vCPUs (AMD EPYC).", "Together these used 68 vCPU-minutes."]}}